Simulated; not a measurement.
{"formula": "MnNi9In2", "space_group": "P4/mmm", "property": "magnetocrystalline anisotropy and orbital moments", "method": {"name": "r²SCAN with spin–orbit coupling, in the projected form, by second variation, summed by tetrahedra", "program": "dft", "known_error": "On 20 ferromagnetic metals in our tests, given their measured structures and orders, it had the measured easy direction for 16 and the anisotropy constant within a factor of two for 10, but another order can reverse its sign. r²SCAN has no unique form for spins that can tilt. On 60 random magnets with small cells, in the DFT code but with smearing, older PAW data and coarser k-meshes, the spin–orbit part in its multicollinear form, which we trust less, differed from the projected form's by a median of 21%, and had the other sign for 6. In the projected form, second variation came within 10% of self-consistent runs for 56 of the 58 of those that had both."}, "notes": ["The anisotropy field is 2K/M, the magnetic hardness is √(K/μ₀M²), and the bound on the energy product is for a coercivity as large as that field.", "The anisotropy is for 0 K, and includes the dipolar energy. We haven't tested the orbital moments against measurements.", "An element's sites are numbered as they come in the structure.", "The remaining notes are on the crystal's structure and ground state.", "r²SCAN can give a metal moments that are too large, or that the real one lacks, and can choose the wrong order."], "values": {"anisotropy_constant_MJ_per_m3": 0.07, "anisotropy_energy_meV_per_magnetic_atom": 0.011, "easy_axis": "c", "direction_is_clear_of_the_k_point_error": true, "anisotropy_field_T": 0.29, "magnetic_hardness_parameter": 0.49, "bound_on_the_energy_product_kJ_per_m3": 72, "spin_magnetisation_T": 0.6, "orbital_moments_μB": {"spins along c": {"Mn": 0.015, "Ni1": 0.039, "Ni2": 0.024, "Ni3": 0.021, "Ni4": 0.036}, "spins along a": {"Mn": 0.014, "Ni1": 0.037, "Ni2": 0.022, "Ni3": 0.03, "Ni4": 0.031}}}, "structure": {"cell": {"a": 3.659, "c": 10.89}, "sites": [["Mn", "1a", 0, 0, 0], ["Ni", "1c", 0.5, 0.5, 0], ["Ni", "2e", 0, 0.5, 0.5], ["Ni", "2h", 0.5, 0.5, 0.3294], ["Ni", "4i", 0, 0.5, 0.1554], ["In", "2g", 0, 0, 0.3281]], "relaxed_in": "r²SCAN", "starting_structure": "a guess, made by putting other elements into a known structure and scaling its cell"}, "ground_state": {"method": "r²SCAN", "program": "dft", "energy_above_hull_meV_per_atom": 57, "magnetic_order": "ferromagnetic"}, "notes_on_the_results": {"notes": ["Spin–orbit coupling is added to the collinear state by second variation. In r²SCAN the spin moments within atomic spheres are Mn 3.54, Ni1 0.70, Ni2 0.36, Ni3 0.40, Ni4 0.60 μB. The magnetic atoms are taken to be those of Mn, Ni1 and Ni4.", "The easy axis is c. Spins at right angles to it, along a, cost 0.0107 meV per magnetic atom more, so K = 0.070 MJ/m³, to within about 0.019 from the k-points and how they are summed.", "In meV per magnetic atom, the energy along a less that along c is made of +0.0240 from spin–orbit coupling in second variation with smearing, +0.0030 from removing the smearing and −0.0163 from the dipolar fields between the atoms (without a sample's shape). Half the change in each element's spin–orbit energy is Mn +0.0048, Ni +0.0181, In +0.0003. That splits what two elements cause together equally between them, and would add up to the first part if second order were exact.", "Orbital moments are means over a site's atoms, projected on orthogonalised (Löwdin) atomic orbitals, in second variation, and positive where parallel to the atom's spin.", "The dipolar part is summed over the spin density of the run without spin–orbit coupling. It leaves out each atom's field on itself, taking an atom to be all the points that lie nearest to it.", "In its projected form, r²SCAN sees the spin density only along the direction that is being tested, so a tilt of the spins away from that direction has no exchange field.", "The finest k-mesh has 2,304 points. The directions' energies are summed on it by tetrahedra, which have no smearing but converge more slowly with the k-mesh. The density, the spin and orbital moments and the elements' shares have a Gaussian smearing of 0.1 eV. The PAW data and the cutoff, of 528 eV, are the defaults of the DFT code."]}, "run_times": {"this_property": ["r²SCAN single point (12 atoms, 288 k-points, spin-polarised): 30 s on 4 vCPUs (Intel Xeon).", "NumPy and SciPy, dipolar sum over the spin density: 6 s on 4 vCPUs (Intel Xeon).", "r²SCAN single point with force-theorem magnetic anisotropy, continued from the converged state (12 atoms, 288 k-points, 2,304-point k-mesh for the non-self-consistent bands, spin-polarised): 6.2 min on 4 vCPUs (Intel Xeon).", "Together these used 27 vCPU-minutes."]}}